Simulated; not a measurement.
{"material": "Fd-3m HfW₂(110) on I-42d CuInS₂(110)", "family": "metals on semiconductors and insulators", "design": {"substrate": "CuInS2", "film": "HfW2", "fit": 1}, "method": "One abrupt interface between two stoichiometric slabs in vacuum, at 0 K, with the film strained to the substrate. Indices are on the axes of each space group's standard setting. Each crystal was relaxed beforehand in r²SCAN+rVV10 in VASP. The learned potential PET-MAD ranked its faces and endings, and with D3 chose the arrangement, and but for magnetic metals and some other magnets set the film's thinning and inner displacements and each slab's far face, which DFT holds as they are. r²SCAN+rVV10 in our DFT code (PAW, 480 eV, dipole correction) relaxed up to 6 Å on each side of the interface, and the same atoms of each slab alone, for up to three pairs of endings. The values are those of the pair with the highest work of separation less the cost of its two cuts, which is the potential's less what the bare slabs gain in DFT. Band edges are those of the unstrained bulk crystals in HSE06, plus any spin–orbit shift from r²SCAN in VASP, lined up by the atoms' potentials in each slab's middle, and followed to the interface along any field there.", "check_against_measurements": {"summary": "The barriers were compared with published measurements on 249 pairs, whatever face was measured and with a pair's two barriers related by its measured gap, and were 0.45 eV off for electrons and 0.53 for holes (root mean square), with the largest misses on wide gaps. Their differences between two substrates under one metal beat predicting none, though for electrons only narrowly without the gaps of over 5 eV, but those between two metals on one substrate didn't: they were 0.44 eV off against 0.38, though 70% of those measured at 0.2 eV or more had the right sign. The works were compared with those of 62 pairs, mostly from liquid drops on ceramics or glass and then raised by 28% (the median by which the solid metals' calculated surface energies exceed their liquids' measured surface tensions), and were 0.76 J/m² too high on average, most of all on nitrides, SiC and diamond, and their differences were worse than predicting none (1.04 against 0.54 J/m²). The dipole is unchecked. Where two metals' barriers were calculated to differ by 0.65 eV or more, the measured difference was typically a third of that, so a ranking of metals is the calculation's, and may not hold in real contacts. The 25 electron barriers that were calculated at 0.6 eV or less, with 1.5 eV or more for holes, were 0.5 eV too low on average. About a fifth of the library was added after this comparison: most of its magnets, ordered alloys and semimetals, every crystal of over 24 atoms, and those with Pr, Nd or a noble gas. Eleven electron barriers with those metals, seven of them Cr's, were then 0.77 eV off, or 0.43 without Cr on BN, which was 2.2 eV too low. Three more were stopped unfinished.", "properties": {"electron barrier": {"bar": "missed, with an error in a change of substrate of 0.63 eV, against a bar of 0.40 and 1.31 for predicting no change", "least_change_taken_as_resolved": "0.65 eV"}, "hole barrier": {"bar": "missed, with an error in a change of substrate of 0.80 eV, against a bar of 0.40 and 1.71 for predicting no change", "least_change_taken_as_resolved": "0.8 eV"}}, "failed": {"a barrier's change between two metals on one substrate": "an error of 0.44 eV, against a bar of 0.40 and 0.38 for predicting no change", "work of separation": "an error in a change of 1.04 J/m², against a bar of 0.45 and 0.54 for predicting no change"}}, "known_limit": "Against measurements of liquid metals on crystals with a gap, this method's works of separation did worse than predicting no change. They are those of ideal, clean faces, and can be many times the measured ones, above all on diamond, SiC and nitrides. Our DFT code often warns that a k-mesh, which is shifted off Γ, lacks the crystal's symmetry. For 107 bulk crystals with that warning, the HSE06 gaps were within 0.1 eV of VASP's. Its effect on the slabs is untested.", "warnings": ["Nothing tests how far the two crystals would react in time, or whether this interface could be grown. Other faces, endings or oxygen contents can give very different values."], "caution": "Some of these results are doubtful; see the notes after them.", "substrate": {"formula": "CuInS2", "space_group": "I-42d", "lattice_lengths_A": [5.497, 5.497, 11.102], "face": "(110)", "cells_in_the_ending": 1, "outer_planes_before_relaxing": "CuInS₂, CuInS₂ at 2.1 Å", "on_the_relaxed_bare_face": "each element's outermost atom lies at a depth of 0.0 Å for S, 0.7 Å for In and 0.8 Å for Cu", "hse06_gap_eV": 1.19, "r2scan_rvv10_gap_without_spin_orbit_coupling_eV": 0.36, "spin_orbit_coupling_included": true, "bare_ionisation_energy_eV": 5.82, "bare_electron_affinity_eV": 4.64}, "film": {"formula": "HfW2", "space_group": "Fd-3m", "lattice_lengths_A": [7.558, 7.558, 7.558], "face": "(110)", "cells_in_the_ending": 1, "outer_planes_before_relaxing": "W, Hf₂W₂ at 1.3 Å, W₂ at 2.7 Å (the cut goes through a plane of W₂, and leaves it partly filled, with W)", "on_the_relaxed_bare_face": "each element's outermost atom lies at a depth of 0.0 Å for W and 1.2 Å for Hf", "note": "The lattice lengths are the unstrained crystal's, and the bare levels the strained film's.", "bare_work_function_eV": 4.1}, "fit": "2 cells of HfW₂(110) on 2 of CuInS₂(110), with [001] along [1-10], in 86.3 Å² and 156 atoms; the film is strained by +3.9% and +2.9% in the plane and −2.1% along its normal", "values": {"electron_barrier_eV": 0.14, "hole_barrier_eV": 1.05, "work_of_separation_J_per_m2": 3.28, "shortest_distance_across_A": 2.31, "interface_dipole_eV": -0.68}, "standard_errors": {"electron_barrier_eV": 0.2, "hole_barrier_eV": 0.2, "interface_dipole_eV": 0.2}, "definitions": {"electron_barrier_eV": "The substrate's conduction edge less the Fermi level.", "hole_barrier_eV": "The Fermi level less the substrate's valence edge.", "work_of_separation_J_per_m2": "The energy to part the interface into two relaxed slabs, with the film still strained.", "shortest_distance_across_A": "The shortest distance between an atom of the substrate and one of the film.", "interface_dipole_eV": "How far joining raises the film's levels against the substrate's, from where a common vacuum level puts them.", "standard_errors": "Rough allowances for tied endings, a field in a slab, charge in r²SCAN's bands or a semimetal's gap on the k-mesh. They aren't statistical, and leave out the method's own error."}, "search": ["the learned potential PET-MAD, with D3's dispersion, relaxed 32 placings of 3 pairs of endings, and has a work of separation of 3.22 J/m² for this one", "CuInS₂ ends, before relaxing and in one cell of its face, in CuInS₂, CuInS₂ at 2.1 Å", "HfW₂ ends, before relaxing and in one cell of its face, in W, Hf₂W₂ at 1.3 Å, W₂ at 2.7 Å (the cut goes through a plane of W₂, and leaves it partly filled, with W)"], "other_endings": ["in the same DFT with HfW₂ ending in Hf₂W₂, W₂ at 1.3 Å, Hf₂W₂ at 2.7 Å, which ranks 0.19 J/m² behind: electron barrier 0.06 eV, hole barrier 1.13 eV, dipole −0.60 eV and work of separation 3.10 J/m², with a bare work function of 4.09 eV for HfW₂ and W–S nearest across (its joined cell's furthest atom, of S, moved 1.47 Å; less sure, for charge in r²SCAN's own bands, a rearranged joined cell and the start of a reaction or of mixing)", "in the same DFT with HfW₂ ending in W₂, Hf₂W₂ at 1.3 Å, W₂ at 2.7 Å, which ranks 0.55 J/m² behind: electron barrier −0.16 eV, hole barrier 1.35 eV, dipole −0.74 eV and work of separation 2.76 J/m², with a bare work function of 3.73 eV for HfW₂ and W–S nearest across (its joined cell's furthest atom, of In, moved 3.51 Å; less sure, for charge in r²SCAN's own bands, a negative barrier, a rearranged joined cell and the start of a reaction or of mixing)"], "bonding": "shortest distance across 2.31 Å (W–S, the film's atom first); contacts within 1.17 times their covalent radii and 0.7 Å of both atoms' shortest: W–S 9.3 per nm² at 2.31–2.53 Å, W–Cu 7.0 per nm² at 2.55–2.94 Å, Hf–S 4.6 per nm² at 2.58–3.01 Å, Hf–Cu 4.6 per nm² at 2.68–3.17 Å, W–In 8.1 per nm² at 2.78–3.03 Å, Hf–In 3.5 per nm² at 3.00–3.21 Å", "structure": {"cell_A": [[4.459, 6.368, 0.0], [-9.094, 6.368, 0.0], [0.0, 0.0, 50.4]], "symbols": "S Cu In S S Cu In S S Cu In S S Cu In S S Cu In S S Cu In S S Cu In S S Cu In S S Cu In S S Cu In S S Cu In S S Cu In S S Cu In S S Cu In S S Cu In S S Cu In S S Cu In S S Cu In S S Cu In S S Cu In S S Cu In S S Cu In S S Cu In S S Cu In S W Hf Hf W W W W Hf Hf W W W W Hf Hf W W W W Hf Hf W W W W Hf Hf W W W W Hf Hf W W W W Hf Hf W W W W Hf Hf W W W W Hf Hf W W W W Hf Hf W W W", "substrate_atoms": 96, "positions_from_the_learned_potential_A": [[-3.39, 7.21, 7.75], [-0.85, 2.98, 8.43], [1.35, 6.0, 8.36], [1.05, 3.77, 7.63], [-4.75, 10.28, 9.7], [2.06, 3.31, 9.61], [-2.25, 6.4, 9.78], [-6.77, 7.34, 9.92], [1.14, 4.06, 11.6], [-5.69, 6.37, 11.71], [-1.18, 3.18, 11.71], [-3.5, 7.07, 11.84], [-6.91, 7.07, 13.55], [0.0, 0.0, 13.66], [2.23, 3.18, 13.66], [-4.55, 10.44, 13.77], [-3.39, 7.26, 15.49], [-1.16, 3.18, 15.6], [-5.71, 6.37, 15.6], [1.03, 3.89, 15.72], [-4.68, 10.26, 17.43], [-6.86, 9.55, 17.55], [0.0, 0.0, 17.55], [-6.78, 7.26, 17.66], [1.16, 4.07, 19.38], [-5.71, 6.37, 19.49], [-1.16, 3.18, 19.49], [-3.52, 7.07, 19.6], [-6.91, 7.07, 21.32], [0.0, 0.0, 21.43], [-6.86, 9.55, 21.43], [-4.55, 10.44, 21.55], [-3.39, 7.26, 23.26], [-1.16, 3.18, 23.38], [-5.71, 6.37, 23.38], [1.03, 3.89, 23.49], [-4.85, 10.23, 25.05], [2.07, 3.18, 25.41], [-8.98, 6.31, 25.19], [-6.73, 7.28, 25.46], [1.03, 3.97, 27.26], [-5.76, 6.43, 27.48], [-1.32, 3.01, 27.56], [-3.49, 7.16, 27.46], [-6.73, 7.67, 29.15], [3.7, 6.59, 29.29], [1.66, 3.97, 29.71], [-4.15, 9.93, 29.46], [-1.08, 0.84, 7.75], [-3.17, 9.35, 8.43], [-5.43, 6.0, 8.36], [-1.27, 10.14, 7.63], [-2.43, 3.92, 9.7], [-4.72, 3.31, 9.61], [-9.03, 6.4, 9.78], [0.01, 7.34, 9.92], [-5.64, 4.06, 11.6], [1.09, 6.37, 11.71], [-3.5, 9.55, 11.71], [3.27, 7.07, 11.84], [-0.13, 7.07, 13.55], [-2.32, 6.37, 13.66], [-4.55, 3.18, 13.66], [-2.23, 4.07, 13.77], [-1.07, 0.89, 15.49], [-3.48, 9.55, 15.6], [1.07, 6.37, 15.6], [-1.29, 10.26, 15.72], [-2.36, 3.89, 17.43], [-0.09, 9.55, 17.55], [-2.32, 6.37, 17.55], [-0.0, 7.26, 17.66], [-5.62, 4.07, 19.38], [1.07, 6.37, 19.49], [-3.48, 9.55, 19.49], [3.26, 7.07, 19.6], [-0.13, 7.07, 21.32], [-2.32, 6.37, 21.43], [-0.09, 9.55, 21.43], [-2.23, 4.07, 21.55], [-1.07, 0.89, 23.26], [-3.48, 9.55, 23.38], [1.07, 6.37, 23.38], [-1.29, 10.26, 23.49], [-2.26, 3.85, 25.29], [-4.43, 3.21, 25.23], [-2.35, 6.3, 25.37], [-0.06, 7.3, 25.42], [-5.73, 4.22, 26.86], [1.06, 6.19, 27.0], [-3.54, 9.56, 26.96], [3.26, 6.82, 27.15], [0.54, 6.81, 29.4], [-2.69, 7.2, 29.88], [-0.82, 9.7, 29.09], [-2.58, 4.9, 29.52], [-2.6, 2.43, 42.77], [-0.95, 4.78, 41.58], [0.2, 1.59, 41.59], [1.95, 6.44, 41.67], [-0.38, 8.07, 41.68], [1.93, 4.06, 40.56], [-2.56, 2.49, 40.36], [3.59, 6.43, 39.12], [0.23, 6.47, 39.16], [-2.58, 4.9, 39.11], [-0.28, 3.29, 39.11], [-2.56, 2.49, 37.77], [1.95, 4.09, 37.81], [-0.89, 4.87, 36.5], [0.27, 1.69, 36.5], [1.92, 6.47, 36.5], [-0.35, 8.06, 36.5], [1.95, 4.08, 35.18], [-2.56, 2.49, 35.18], [3.62, 6.47, 33.88], [0.24, 6.48, 33.87], [-2.57, 4.89, 33.86], [-0.29, 3.28, 33.87], [-2.54, 2.51, 32.57], [1.94, 4.06, 32.49], [-0.88, 4.9, 31.38], [0.2, 1.68, 31.34], [1.98, 6.46, 31.32], [-0.38, 8.05, 31.32], [-2.58, 2.51, 30.01], [-7.15, 5.61, 42.77], [-5.5, 7.96, 41.58], [-4.35, 4.77, 41.59], [-2.6, 9.63, 41.67], [-4.93, 11.25, 41.68], [-2.61, 7.24, 40.56], [-7.1, 5.68, 40.36], [-0.96, 9.61, 39.12], [-4.32, 9.65, 39.16], [-7.13, 8.08, 39.11], [-4.83, 6.47, 39.11], [-7.1, 5.68, 37.77], [-2.6, 7.27, 37.81], [-5.44, 8.06, 36.5], [-4.28, 4.88, 36.5], [-2.63, 9.65, 36.5], [-4.9, 11.24, 36.5], [-2.6, 7.27, 35.2], [-7.11, 5.68, 35.18], [-0.94, 9.64, 33.9], [-4.31, 9.67, 33.85], [-7.13, 8.07, 33.84], [-4.85, 6.49, 33.87], [-7.09, 5.7, 32.54], [-2.61, 7.26, 32.54], [-5.39, 8.08, 31.3], [-4.31, 4.87, 31.44], [-2.6, 9.55, 31.31], [-4.95, 11.29, 31.29], [-7.14, 5.55, 30.04]], "relaxed_positions_A": [[-3.39, 7.21, 7.75], [-0.85, 2.98, 8.43], [1.35, 6.0, 8.36], [1.05, 3.77, 7.63], [-4.75, 10.28, 9.7], [2.06, 3.31, 9.61], [-2.25, 6.4, 9.78], [-6.77, 7.34, 9.92], [1.14, 4.06, 11.6], [-5.69, 6.37, 11.71], [-1.18, 3.18, 11.71], [-3.5, 7.07, 11.84], [-6.91, 7.07, 13.55], [0.0, 0.0, 13.66], [2.23, 3.18, 13.66], [-4.55, 10.44, 13.77], [-3.39, 7.26, 15.49], [-1.16, 3.18, 15.6], [-5.71, 6.37, 15.6], [1.03, 3.89, 15.72], [-4.68, 10.26, 17.43], [-6.86, 9.55, 17.55], [0.0, 0.0, 17.55], [-6.78, 7.26, 17.66], [1.16, 4.07, 19.38], [-5.71, 6.37, 19.49], [-1.16, 3.18, 19.49], [-3.52, 7.07, 19.6], [-6.91, 7.07, 21.32], [0.0, 0.0, 21.43], [-6.86, 9.55, 21.43], [-4.55, 10.44, 21.55], [-3.39, 7.26, 23.26], [-1.16, 3.18, 23.38], [-5.71, 6.37, 23.38], [1.03, 3.89, 23.49], [-4.84, 10.21, 25.05], [2.08, 3.17, 25.4], [-8.97, 6.29, 25.17], [-6.74, 7.26, 25.46], [1.08, 3.96, 27.29], [-5.77, 6.4, 27.48], [-1.23, 2.92, 27.64], [-3.52, 7.13, 27.42], [-6.72, 7.7, 29.15], [3.58, 6.68, 29.36], [1.65, 4.03, 29.77], [-4.14, 10.02, 29.45], [-1.08, 0.84, 7.75], [-3.17, 9.35, 8.43], [-5.43, 6.0, 8.36], [-1.27, 10.14, 7.63], [-2.43, 3.92, 9.7], [-4.72, 3.31, 9.61], [-9.03, 6.4, 9.78], [0.01, 7.34, 9.92], [-5.64, 4.06, 11.6], [1.09, 6.37, 11.71], [-3.5, 9.55, 11.71], [3.27, 7.07, 11.84], [-0.13, 7.07, 13.55], [-2.32, 6.37, 13.66], [-4.55, 3.18, 13.66], [-2.23, 4.07, 13.77], [-1.07, 0.89, 15.49], [-3.48, 9.55, 15.6], [1.07, 6.37, 15.6], [-1.29, 10.26, 15.72], [-2.36, 3.89, 17.43], [-0.09, 9.55, 17.55], [-2.32, 6.37, 17.55], [-0.0, 7.26, 17.66], [-5.62, 4.07, 19.38], [1.07, 6.37, 19.49], [-3.48, 9.55, 19.49], [3.26, 7.07, 19.6], [-0.13, 7.07, 21.32], [-2.32, 6.37, 21.43], [-0.09, 9.55, 21.43], [-2.23, 4.07, 21.55], [-1.07, 0.89, 23.26], [-3.48, 9.55, 23.38], [1.07, 6.37, 23.38], [-1.29, 10.26, 23.49], [-2.24, 3.8, 25.34], [-4.41, 3.21, 25.23], [-2.36, 6.26, 25.36], [-0.08, 7.29, 25.41], [-5.71, 4.18, 26.9], [1.12, 6.14, 26.88], [-3.53, 9.52, 26.95], [3.28, 6.77, 27.14], [0.6, 6.91, 29.45], [-2.74, 7.15, 30.11], [-0.86, 9.72, 29.15], [-2.59, 4.93, 29.49], [-2.61, 2.47, 42.82], [-0.96, 4.82, 41.63], [0.19, 1.62, 41.63], [1.94, 6.48, 41.72], [-0.39, 8.1, 41.72], [1.93, 4.1, 40.61], [-2.56, 2.53, 40.4], [3.58, 6.46, 39.16], [0.22, 6.51, 39.21], [-2.59, 4.94, 39.16], [-0.29, 3.33, 39.15], [-2.56, 2.53, 37.82], [1.94, 4.12, 37.85], [-0.9, 4.91, 36.55], [0.26, 1.73, 36.55], [1.91, 6.5, 36.55], [-0.36, 8.09, 36.55], [1.93, 4.11, 35.24], [-2.57, 2.52, 35.24], [3.59, 6.46, 33.94], [0.23, 6.52, 33.94], [-2.59, 4.91, 33.96], [-0.32, 3.32, 33.94], [-2.57, 2.52, 32.63], [1.92, 4.09, 32.58], [-0.92, 4.94, 31.45], [0.15, 1.71, 31.4], [1.98, 6.48, 31.41], [-0.4, 8.09, 31.36], [-2.56, 2.62, 30.09], [-7.16, 5.65, 42.82], [-5.5, 8.0, 41.63], [-4.36, 4.81, 41.63], [-2.61, 9.66, 41.72], [-4.93, 11.29, 41.72], [-2.62, 7.28, 40.61], [-7.11, 5.71, 40.4], [-0.96, 9.65, 39.16], [-4.32, 9.69, 39.21], [-7.14, 8.12, 39.16], [-4.84, 6.51, 39.15], [-7.11, 5.71, 37.82], [-2.61, 7.31, 37.85], [-5.44, 8.09, 36.55], [-4.28, 4.91, 36.55], [-2.63, 9.69, 36.55], [-4.91, 11.28, 36.55], [-2.62, 7.3, 35.26], [-7.12, 5.7, 35.23], [-0.97, 9.66, 33.94], [-4.31, 9.72, 33.91], [-7.15, 8.09, 33.91], [-4.88, 6.51, 33.95], [-7.14, 5.71, 32.58], [-2.61, 7.3, 32.65], [-5.42, 8.1, 31.38], [-4.32, 4.93, 31.5], [-2.65, 9.57, 31.33], [-4.99, 11.27, 31.32], [-7.15, 5.62, 30.06]], "largest_force_eV_per_A": 0.057}, "notes_on_the_results": {"warnings": ["The Fermi level has reached r²SCAN's own conduction band, whose carriers hold it back, so the barriers are less sure. The edges are read just behind the relaxed atoms.", "The joined cell has rearranged, moving an atom of Cu in CuInS₂ by 1.3 Å, and another search could end elsewhere.", "The crystals have begun to react or mix, and the values include that. These atoms have lost at least half of their shortest bonds to their own crystal, and are bonded to the other: 1 Cu of CuInS₂ (from S to W), 1 S of CuInS₂ (from Cu to W) and 1 S of CuInS₂ (from In to W)."]}, "run_times": ["structure search with the learned potential PET-MAD and D3 (156 atoms): 322 s on 16 vCPUs (Intel Xeon).", "r²SCAN+rVV10 potentials and edges of a bulk crystal in our DFT code (8 atoms): 5 s on 16 vCPUs (AMD EPYC).", "HSE06 band edges of a bulk crystal in our DFT code (8 atoms): 9 s on 16 vCPUs (AMD EPYC).", "r²SCAN+rVV10 relaxation of a slab in our DFT code, 8 runs (60 to 156 atoms): 52 to 2,312 s each on 16 vCPUs (AMD EPYC, Intel Xeon).", "r²SCAN+rVV10 single point of a slab in our DFT code, 3 runs (156 atoms): 323 to 376 s each on 60 vCPUs (AMD EPYC, Intel Xeon).", "r²SCAN+rVV10 single point of a slab in our DFT code, 4 runs (60 to 96 atoms): 70 to 259 s each on 16 vCPUs (AMD EPYC)."]}